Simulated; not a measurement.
{"series": "Single impacts of an atom at 25 eV on bare Si(100), with buckled dimers (p(2×2)), along the normal, aimed at a point 0.1 Å from the highest Si atom", "what_changes": "the projectile", "about": "These values are gathered from the members' own records, and the series may have further members that aren't given here. A pair of members is compared in the methods that have both. The methods disagree on it if two put it in opposite orders, each by more than any stated margin, and it's otherwise too close to tell if one is within that margin. Signs are counted likewise. A percentage is null where the mean size is within the margin. Agreement between methods doesn't show that they're right.", "quantities": [{"quantity": "the share of its energy that the projectile takes away, in %", "methods_and_checks": ["Each value is from one trajectory of a neutral atom into a slab at rest, by Born–Oppenheimer dynamics in VASP in the functional that is named. It hasn't been checked against measurements. The periodic cells are small, which can change what leaves and the damage. Such cells were tested against much larger ones with Ar, on a learned potential. Where either cell lost an atom off its top, both lost as many in about 70%. The counts of broken bonds differed by 28% of their mean. Bonds are judged by distance."], "members": [{"member": "H", "note": "In r²SCAN: The H is reflected, and keeps 21.42 eV (85.7% of its energy). Nothing else leaves within 113 fs. Its own record lists a doubt.", "r²SCAN": 85.7, "PBEsol": 85.9, "RPBE": 85.8}, {"member": "He", "note": "In r²SCAN: The He is reflected, and keeps 13.57 eV (54.3% of its energy). Nothing else leaves within 521 fs. Once relaxed, the slab's remaining atoms are within 1 Å of their places, and no bond between them is broken or new. Its own record lists a doubt.", "r²SCAN": 54.3}, {"member": "C", "note": "In r²SCAN: The C is reflected, and keeps 3.98 eV (15.9% of its energy). Nothing else leaves within 524 fs. Once relaxed, atoms of the slab that have moved by over 1 Å: 1 Si (it began level with the host's top). The furthest move is 4.56 Å. Bonds between its remaining atoms that are broken: 2 Si–Si. New ones: 8 Si–Si (2.36 to 2.76 Å). Its own record lists a doubt.", "r²SCAN": 15.9}, {"member": "N", "note": "In r²SCAN: The N is reflected, and keeps 3.00 eV (12.0% of its energy). Nothing else leaves within 527 fs. Once relaxed, atoms of the slab that have moved by over 1 Å: 6 Si (the deepest began 5.5 Å beneath the host's top), of which 3 took a like atom's place. The furthest move is 4.48 Å. Bonds between its remaining atoms that are broken: 15 Si–Si. New ones: 20 Si–Si (2.33 to 2.77 Å). Its own record lists a doubt.", "r²SCAN": 12.0}, {"member": "F", "note": "In r²SCAN: The F is reflected, but lacks 0.82 eV along the normal to get away, and so would fall back and probably bond, which wasn't followed. Nothing else leaves within 346 fs. Once relaxed, atoms of the slab that have moved by over 1 Å: 3 Si (the deepest began 5.5 Å beneath the host's top), of which 2 took a like atom's place. The furthest move is 4.43 Å. Bonds between its remaining atoms that are broken: 6 Si–Si. New ones: 13 Si–Si (2.30 to 2.72 Å). Its own record lists a doubt.", "r²SCAN": 0.0}, {"member": "Ne", "note": "In r²SCAN: The Ne is reflected, and keeps 0.90 eV (3.6% of its energy). Nothing else leaves within 528 fs. Once relaxed, atoms of the slab that have moved by over 1 Å: 4 Si (the deepest began 5.5 Å beneath the host's top), of which 2 took a like atom's place. The furthest move is 4.56 Å. Bonds between its remaining atoms that are broken: 10 Si–Si. New ones: 15 Si–Si (2.31 to 2.76 Å). Its own record lists a doubt.", "r²SCAN": 3.6}, {"member": "Cl", "note": "In r²SCAN: The Cl stays, and once relaxed lies 0.1 Å beneath the host's top, bonded to 1 Si (2.12 Å). Nothing leaves within 403 fs. Once relaxed, atoms of the slab that have moved by over 1 Å: 7 Si (the deepest began 5.5 Å beneath the host's top), of which 2 took a like atom's place. The furthest move is 4.48 Å. Bonds between its remaining atoms that are broken: 13 Si–Si. New ones: 17 Si–Si (2.31 to 2.67 Å). Its own record lists a doubt.", "r²SCAN": 0.0}, {"member": "Ar", "note": "In r²SCAN: The Ar is reflected, and keeps 0.88 eV (3.5% of its energy). Nothing else leaves within 443 fs. Once relaxed, atoms of the slab that have moved by over 1 Å: 4 Si (the deepest began 4.1 Å beneath the host's top). The furthest move is 3.58 Å. Bonds between its remaining atoms that are broken: 4 Si–Si. New ones: 8 Si–Si (2.27 to 2.73 Å). Its own record lists a doubt.", "r²SCAN": 3.5}, {"member": "Br", "note": "In r²SCAN: The Br stays, and once relaxed lies 0.1 Å beneath the host's top, bonded to 2 Si (2.43 to 2.64 Å). Nothing leaves within 395 fs. Its own record lists a doubt.", "r²SCAN": 0.0}, {"member": "Kr", "note": "In r²SCAN: The Kr is reflected, and keeps 2.33 eV (9.3% of its energy). Nothing else leaves within 610 fs. Once relaxed, atoms of the slab that have moved by over 1 Å: 2 Si (the deepest began 4.3 Å beneath the host's top). The furthest move is 1.60 Å. Bonds between its remaining atoms that are broken: 3 Si–Si. New ones: 9 Si–Si (2.34 to 2.62 Å). Its own record lists a doubt.", "r²SCAN": 9.3}, {"member": "Xe", "note": "In r²SCAN: The Xe is reflected, and keeps 3.41 eV (13.7% of its energy). Nothing else leaves within 593 fs. Once relaxed, atoms of the slab that have moved by over 1 Å: 3 Si (the deepest began 4.3 Å beneath the host's top), of which 1 took a like atom's place. The furthest move is 4.67 Å. Bonds between its remaining atoms that are broken: 5 Si–Si. New ones: 11 Si–Si (2.35 to 2.70 Å). Its own record lists a doubt.", "r²SCAN": 13.7, "PBEsol": 5.9, "RPBE": 17.6}], "agreement": {"margin": 1.0, "all methods": {"on_each_member's_sign": {"agree": 2, "disagree": 0}, "on_each_pair's_order": {"agree": 1, "disagree": 0}}, "PBEsol against r²SCAN": {"on_each_member's_sign": {"agree": 2, "disagree": 0}, "on_each_pair's_order": {"agree": 1, "disagree": 0}, "mean_difference": -3.8, "mean_absolute_difference_as_percent_of_the_mean_size": 8.0, "mean_absolute_difference_in_changes_between_members_as_percent_of_their_mean_size": 11.1}, "RPBE against r²SCAN": {"on_each_member's_sign": {"agree": 2, "disagree": 0}, "on_each_pair's_order": {"agree": 1, "disagree": 0}, "mean_difference": 2.0, "mean_absolute_difference_as_percent_of_the_mean_size": 4.0, "mean_absolute_difference_in_changes_between_members_as_percent_of_their_mean_size": 5.3}}}, {"quantity": "the projectile's greatest depth beneath the host's highest atom, in Å", "methods_and_checks": ["Each value is from one trajectory of a neutral atom into a slab at rest, by Born–Oppenheimer dynamics in VASP in the functional that is named. It hasn't been checked against measurements."], "members": [{"member": "H", "note": "Its own record lists a doubt.", "r²SCAN": -0.63, "PBEsol": -0.63, "RPBE": -0.64}, {"member": "He", "note": "Its own record lists a doubt.", "r²SCAN": -0.72}, {"member": "C", "note": "Its own record lists a doubt.", "r²SCAN": -0.99}, {"member": "N", "note": "Its own record lists a doubt.", "r²SCAN": -0.96}, {"member": "F", "note": "Its own record lists a doubt.", "r²SCAN": -0.91}, {"member": "Ne", "note": "Its own record lists a doubt.", "r²SCAN": -0.86}, {"member": "Cl", "note": "Its own record lists a doubt.", "r²SCAN": 0.72}, {"member": "Ar", "note": "Its own record lists a doubt.", "r²SCAN": 0.12}, {"member": "Br", "note": "Its own record lists a doubt.", "r²SCAN": 2.05}, {"member": "Kr", "note": "Its own record lists a doubt.", "r²SCAN": 1.55}, {"member": "Xe", "note": "Its own record lists a doubt.", "r²SCAN": 2.11, "PBEsol": 2.24, "RPBE": 2.22}], "agreement": {"margin": 0.1, "all methods": {"on_each_member's_sign": {"agree": 2, "disagree": 0}, "on_each_pair's_order": {"agree": 1, "disagree": 0}}, "PBEsol against r²SCAN": {"on_each_member's_sign": {"agree": 2, "disagree": 0}, "on_each_pair's_order": {"agree": 1, "disagree": 0}, "mean_difference": 0.065, "mean_absolute_difference_as_percent_of_the_mean_size": 4.7, "mean_absolute_difference_in_changes_between_members_as_percent_of_their_mean_size": 4.7}, "RPBE against r²SCAN": {"on_each_member's_sign": {"agree": 2, "disagree": 0}, "on_each_pair's_order": {"agree": 1, "disagree": 0}, "mean_difference": 0.05, "mean_absolute_difference_as_percent_of_the_mean_size": 4.4, "mean_absolute_difference_in_changes_between_members_as_percent_of_their_mean_size": 4.4}}}, {"quantity": "the greatest kinetic energy of any of the slab's atoms, in eV", "methods_and_checks": ["Each value is from one trajectory of a neutral atom into a slab at rest, by Born–Oppenheimer dynamics in VASP in the functional that is named. It hasn't been checked against measurements."], "members": [{"member": "H", "note": "Its own record lists a doubt.", "r²SCAN": 3.64, "PBEsol": 3.64, "RPBE": 3.65}, {"member": "He", "note": "Its own record lists a doubt.", "r²SCAN": 10.79}, {"member": "C", "note": "Its own record lists a doubt.", "r²SCAN": 21.44}, {"member": "N", "note": "Its own record lists a doubt.", "r²SCAN": 22.56}, {"member": "F", "note": "Its own record lists a doubt.", "r²SCAN": 27.45}, {"member": "Ne", "note": "Its own record lists a doubt.", "r²SCAN": 20.45}, {"member": "Cl", "note": "Its own record lists a doubt.", "r²SCAN": 25.57}, {"member": "Ar", "note": "Its own record lists a doubt.", "r²SCAN": 19.01}, {"member": "Br", "note": "Its own record lists a doubt.", "r²SCAN": 19.06}, {"member": "Kr", "note": "Its own record lists a doubt.", "r²SCAN": 13.22}, {"member": "Xe", "note": "Its own record lists a doubt.", "r²SCAN": 9.44, "PBEsol": 10.11, "RPBE": 9.28}], "agreement": {"margin": 0.2, "all methods": {"on_each_member's_sign": {"agree": 2, "disagree": 0}, "on_each_pair's_order": {"agree": 1, "disagree": 0}}, "PBEsol against r²SCAN": {"on_each_member's_sign": {"agree": 2, "disagree": 0}, "on_each_pair's_order": {"agree": 1, "disagree": 0}, "mean_difference": 0.335, "mean_absolute_difference_as_percent_of_the_mean_size": 5.1, "mean_absolute_difference_in_changes_between_members_as_percent_of_their_mean_size": 11.6}, "RPBE against r²SCAN": {"on_each_member's_sign": {"agree": 2, "disagree": 0}, "on_each_pair's_order": {"agree": 1, "disagree": 0}, "mean_difference": -0.075, "mean_absolute_difference_as_percent_of_the_mean_size": 1.3, "mean_absolute_difference_in_changes_between_members_as_percent_of_their_mean_size": 2.9}}}, {"quantity": "the potential energy at the step with the greatest force on the projectile, in eV", "methods_and_checks": ["Single points in VASP on structures from one r²SCAN trajectory for each member, counted from the slab at rest and the projectile far away. All the methods share those structures, and what an impact leaves is partly chance, so their agreement doesn't make a jump between members a trend. No such energy has been checked against a measurement."], "members": [{"member": "H", "note": "Its own record lists a doubt.", "r²SCAN": 23.76, "r²SCAN+rVV10": 23.75, "PBEsol": 23.79, "RPBE": 24.07}, {"member": "He", "note": "Its own record lists a doubt.", "r²SCAN": 21.12, "r²SCAN+rVV10": 21.08, "PBEsol": 20.93, "RPBE": 21.61}, {"member": "C", "note": "Its own record lists a doubt.", "r²SCAN": 17.11, "r²SCAN+rVV10": 17.06, "PBEsol": 16.62, "RPBE": 17.54}, {"member": "N", "note": "Its own record lists a doubt.", "r²SCAN": 16.47, "r²SCAN+rVV10": 16.44, "PBEsol": 15.96, "RPBE": 16.87, "HSE06": 16.52}, {"member": "F", "note": "Its own record lists a doubt.", "r²SCAN": 12.98, "r²SCAN+rVV10": 12.94, "PBEsol": 12.9, "RPBE": 14.06}, {"member": "Ne", "note": "Its own record lists a doubt.", "r²SCAN": 13.98, "r²SCAN+rVV10": 13.9, "PBEsol": 13.79, "RPBE": 14.76}, {"member": "Cl", "note": "Its own record lists a doubt.", "r²SCAN": 9.44, "r²SCAN+rVV10": 9.34, "PBEsol": 9.13, "RPBE": 10.11}, {"member": "Ar", "note": "Its own record lists a doubt.", "r²SCAN": 9.76, "r²SCAN+rVV10": 9.63, "PBEsol": 9.28, "RPBE": 10.27}, {"member": "Br", "note": "Its own record lists a doubt.", "r²SCAN": 4.33, "r²SCAN+rVV10": 4.22, "PBEsol": 4.05, "RPBE": 5.02, "HSE06": 4.46}, {"member": "Kr", "note": "Its own record lists a doubt.", "r²SCAN": 5.96, "r²SCAN+rVV10": 5.8, "PBEsol": 5.46, "RPBE": 6.43}, {"member": "Xe", "note": "Its own record lists a doubt.", "r²SCAN": 4.21, "r²SCAN+rVV10": 4.02, "PBEsol": 3.67, "RPBE": 4.64}], "agreement": {"margin": 0.2, "all methods": {"on_each_member's_sign": {"agree": 11, "disagree": 0}, "on_each_pair's_order": {"agree": 53, "disagree": 0, "too_close_to_tell": 2}}, "r²SCAN+rVV10 against r²SCAN": {"on_each_member's_sign": {"agree": 11, "disagree": 0}, "on_each_pair's_order": {"agree": 54, "disagree": 0, "too_close_to_tell": 1}, "mean_difference": -0.0855, "mean_absolute_difference_as_percent_of_the_mean_size": 0.7, "mean_absolute_difference_in_changes_between_members_as_percent_of_their_mean_size": 0.9}, "PBEsol against r²SCAN": {"on_each_member's_sign": {"agree": 11, "disagree": 0}, "on_each_pair's_order": {"agree": 53, "disagree": 0, "too_close_to_tell": 2}, "mean_difference": -0.322, "mean_absolute_difference_as_percent_of_the_mean_size": 2.6, "mean_absolute_difference_in_changes_between_members_as_percent_of_their_mean_size": 2.9}, "RPBE against r²SCAN": {"on_each_member's_sign": {"agree": 11, "disagree": 0}, "on_each_pair's_order": {"agree": 53, "disagree": 0, "too_close_to_tell": 2}, "mean_difference": 0.569, "mean_absolute_difference_as_percent_of_the_mean_size": 4.5, "mean_absolute_difference_in_changes_between_members_as_percent_of_their_mean_size": 3.1}, "HSE06 against r²SCAN": {"on_each_member's_sign": {"agree": 2, "disagree": 0}, "on_each_pair's_order": {"agree": 1, "disagree": 0}, "mean_difference": 0.09, "mean_absolute_difference_as_percent_of_the_mean_size": 0.9, "mean_absolute_difference_in_changes_between_members_as_percent_of_their_mean_size": 0.7}}}, {"quantity": "the lasting energy of the relaxed slab and of all that left it, in eV", "methods_and_checks": ["Single points in VASP on structures from one r²SCAN trajectory for each member, counted from the slab at rest and the projectile far away. All the methods share those structures, and what an impact leaves is partly chance, so their agreement doesn't make a jump between members a trend. No such energy has been checked against a measurement. The periodic cells are small, which can change what leaves and the damage. Such cells were tested against much larger ones with Ar, on a learned potential. Where either cell lost an atom off its top, both lost as many in about 70%. The counts of broken bonds differed by 28% of their mean. Bonds are judged by distance."], "members": [{"member": "H", "note": "It's left out, since no bond has changed, and it would probably be near zero if the slab were relaxed with more k-points. Its own record lists a doubt."}, {"member": "He", "note": "One k-point couples the damage to its periodic images, so each method's value includes +0.23 eV, by which a shifted 2×2 mesh changes r²SCAN's on the same structures. Its own record lists a doubt.", "r²SCAN": 0.24, "r²SCAN+rVV10": 0.22, "PBEsol": 0.1, "RPBE": 0.38}, {"member": "C", "note": "One k-point couples the damage to its periodic images, so each method's value includes +0.68 eV, by which a shifted 2×2 mesh changes r²SCAN's on the same structures. Its own record lists a doubt.", "r²SCAN": 4.84, "r²SCAN+rVV10": 4.73, "PBEsol": 3.77, "RPBE": 4.54}, {"member": "N", "note": "One k-point couples the damage to its periodic images, so each method's value includes +1.03 eV, by which a shifted 2×2 mesh changes r²SCAN's on the same structures. Its own record lists a doubt.", "r²SCAN": 5.42, "r²SCAN+rVV10": 5.37, "PBEsol": 4.03, "RPBE": 4.81}, {"member": "F", "note": "It's left out, since something that couldn't get away along the normal was taken out. Its own record lists a doubt."}, {"member": "Ne", "note": "One k-point couples the damage to its periodic images, so each method's value includes +0.86 eV, by which a shifted 2×2 mesh changes r²SCAN's on the same structures. Its own record lists a doubt.", "r²SCAN": 5.75, "r²SCAN+rVV10": 5.62, "PBEsol": 4.45, "RPBE": 5.35}, {"member": "Cl", "note": "One k-point couples the damage to its periodic images, so each method's value includes +1.06 eV, by which a shifted 2×2 mesh changes r²SCAN's on the same structures. Its own record lists a doubt.", "r²SCAN": 4.72, "r²SCAN+rVV10": 4.53, "PBEsol": 2.95, "RPBE": 4.25}, {"member": "Ar", "note": "One k-point couples the damage to its periodic images, so each method's value includes +0.86 eV, by which a shifted 2×2 mesh changes r²SCAN's on the same structures. Its own record lists a doubt.", "r²SCAN": 4.21, "r²SCAN+rVV10": 4.09, "PBEsol": 2.67, "RPBE": 3.72}, {"member": "Br", "note": "It's left out, since the impact seems to leave a free electron, whose energy the k-points would overstate. Its own record lists a doubt."}, {"member": "Kr", "note": "One k-point couples the damage to its periodic images, so each method's value includes +1.13 eV, by which a shifted 2×2 mesh changes r²SCAN's on the same structures. Its own record lists a doubt.", "r²SCAN": 3.8, "r²SCAN+rVV10": 3.77, "PBEsol": 3.01, "RPBE": 3.79}, {"member": "Xe", "note": "One k-point couples the damage to its periodic images, so each method's value includes +1.35 eV, by which a shifted 2×2 mesh changes r²SCAN's on the same structures. Its own record lists a doubt.", "r²SCAN": 6.15, "r²SCAN+rVV10": 6.01, "PBEsol": 4.31, "RPBE": 5.59}], "agreement": {"margin": 0.3, "all methods": {"on_each_member's_sign": {"agree": 7, "disagree": 0, "too_close_to_tell": 1}, "on_each_pair's_order": {"agree": 20, "disagree": 1, "too_close_to_tell": 7}}, "r²SCAN+rVV10 against r²SCAN": {"on_each_member's_sign": {"agree": 7, "disagree": 0, "too_close_to_tell": 1}, "on_each_pair's_order": {"agree": 26, "disagree": 0, "too_close_to_tell": 2}, "mean_difference": -0.0987, "mean_absolute_difference_as_percent_of_the_mean_size": 2.2, "mean_absolute_difference_in_changes_between_members_as_percent_of_their_mean_size": 3.6}, "PBEsol against r²SCAN": {"on_each_member's_sign": {"agree": 7, "disagree": 0, "too_close_to_tell": 1}, "on_each_pair's_order": {"agree": 21, "disagree": 1, "too_close_to_tell": 6}, "mean_difference": -1.23, "mean_absolute_difference_as_percent_of_the_mean_size": 28.0, "mean_absolute_difference_in_changes_between_members_as_percent_of_their_mean_size": 33.4}, "RPBE against r²SCAN": {"on_each_member's_sign": {"agree": 7, "disagree": 0, "too_close_to_tell": 1}, "on_each_pair's_order": {"agree": 24, "disagree": 0, "too_close_to_tell": 4}, "mean_difference": -0.338, "mean_absolute_difference_as_percent_of_the_mean_size": 8.5, "mean_absolute_difference_in_changes_between_members_as_percent_of_their_mean_size": 15.7}}}]}